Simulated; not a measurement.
{"formula": "Bi2F7", "space_group": "P2_1/m", "property": "orbital make-up of the electronic states", "method": {"name": "r²SCAN+rVV10, with Löwdin's projections of the states", "program": "our DFT code", "known_error": "In our tests on 61 crystals, our DFT code and VASP agreed within 0.05 eV on a centre and 1 point on a share nine times in ten, but another choice of orbitals often changes a share by 10 to 60% of itself, and typically moves a centre by 0.1 eV, or by 0.3 for an early metal's d and 0.7 for a metal's p."}, "notes": ["Our DFT code projects the states on free atoms' orbitals, made orthogonal by Löwdin's method, and our own script averages over energy, so counts and shares are approximate.", "A shell's centre is the mean energy of the middle 80% of its filled states, over all its element's atoms, and its marks are the means around their 10% and 90% points. Its count includes its share of the bonds, so a formally empty shell has one too.", "What a shell has below the lowest energy that is counted, as in the 2s bands of N, O and F, is left out, so its count can be short.", "Energies are from the valence-band top, and states are counted down to −12 eV, or −17 for Bi 6s. A shell may have gaps between its marks, so its centre is a mean and needn't be a level. Weight in a distant band can pull a mark far out, and the centre too.", "The shares of the highest filled and the lowest empty state are means over any states that are degenerate with them. Those within 0.3 eV can differ, since a flatter band nearby can outweigh that state.", "The rest of the states lies in shells that aren't named, such as most elements' outer s, or in no orbital, as between the atoms.", "These states are calculated without spin–orbit coupling, which would split Bi 6p.", "The remaining notes are on the crystal's structure and ground state.", "The gap of a halide in r²SCAN+rVV10 is typically 25 to 35% too narrow, by our tests."], "caution": "The crystal's structure or ground state is in some doubt; see the notes after the results.", "values": {"filled_shells": {"Bi 6s": {"electrons_per_atom": 1.6, "centre_eV": -7.24, "lower_mark_eV": -9.5, "upper_mark_eV": -0.5}, "Bi 6p": {"electrons_per_atom": 0.9, "centre_eV": -3.85, "lower_mark_eV": -5.3, "upper_mark_eV": -1.4}, "F 2p": {"electrons_per_atom": 5.6, "centre_eV": -2.64, "lower_mark_eV": -4.8, "upper_mark_eV": -1.2}}, "shares_within_0.3_eV_of_the_valence_band_top_percent": {"F 2p": 68, "Bi 6s": 25, "Bi 6p": 6, "the rest": 1}, "shares_within_0.3_eV_of_the_conduction_band_bottom_percent": {"F 2p": 53, "Bi 6s": 41, "Bi 6p": 3, "the rest": 3}, "shares_of_the_highest_filled_state_percent": {"F 2p": 67, "Bi 6s": 26, "Bi 6p": 6, "the rest": 1}, "shares_of_the_lowest_empty_state_percent": {"F 2p": 52, "Bi 6s": 40, "Bi 6p": 4, "the rest": 4}}, "structure": {"cell": {"a": 4.486, "b": 10.826, "c": 10.792, "beta": 92.42}, "sites": [["Bi", "2e", 0.1141, 0.25, 0.4745], ["Bi", "2e", 0.7021, 0.25, 0.0825], ["Bi", "4f", 0.3116, 0.5626, 0.2228], ["F", "2e", 0.4278, 0.25, 0.9161], ["F", "2e", 0.394, 0.25, 0.6257], ["F", "2e", 0.8393, 0.25, 0.3239], ["F", "2e", 0.9074, 0.25, 0.7786], ["F", "4f", 0.138, 0.0009, 0.7728], ["F", "4f", 0.123, 0.6165, 0.4466], ["F", "4f", 0.2029, 0.5795, 0.0298], ["F", "4f", 0.3542, 0.1152, 0.3992], ["F", "4f", 0.337, 0.131, 0.143]], "relaxed_in": "r²SCAN+rVV10", "starting_structure": "a guess, made by putting other elements into another crystal's structure, and relaxing or resizing it with learned potentials"}, "ground_state": {"method": "r²SCAN+rVV10", "program": "our DFT code", "energy_above_hull_meV_per_atom": 16, "magnetic_order": "none"}, "notes_on_the_results": {"notes": ["The remaining notes are on the crystal's structure and ground state.", "The crystal's relaxation moved far from the starting structure."]}, "run_times": {"this_property": ["Our DFT code, r²SCAN+rVV10 single point with density of states (36 atoms, 54 k-points, 390-point k-mesh for the density of states): 1.8 min on 16 vCPUs (AMD EPYC)."]}}